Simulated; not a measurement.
{"formula": "La3Cr2C6", "space_group": "P6_3/m", "property": "Bader charges", "method": {"name": "r²SCAN, with Bader's analysis of the density", "program": "our DFT code", "known_error": "In our tests on over 100 crystals, our DFT code's and VASP's mean charges of an element differed by 0.01 e in the median, and by about 0.3 e at most, in perchlorates, where our DFT code's match a calculation with all the electrons."}, "notes": ["Sites are numbered by element in the order of the structure's list, and are given only where an element's atoms differ by 0.05 e or more.", "A Bader charge is not an oxidation state: in a salt it's usually smaller, and in an alloy it also counts how the atoms share the space.", "Our own script averages the atoms' charges, and gives any maximum of the density on a bond between two like atoms of a non-metal or metalloid to those atoms.", "The remaining notes are on the crystal's structure and ground state.", "r²SCAN can choose the wrong magnetic order, or give one to a crystal that really has none."], "caution": "The crystal's structure or ground state is in some doubt; see the notes after the results.", "structure": {"cell": {"a": 8.386, "c": 5.341}, "sites": [["La", "6h", 0.3901, 0.0818, 0.25], ["Cr", "2b", 0, 0, 0], ["Cr", "2c", "1/3", "2/3", 0.25], ["C", "6h", 0.0489, 0.8166, 0.25], ["C", "6h", 0.1504, 0.7291, 0.25]], "relaxed_in": "r²SCAN", "starting_structure": "a guess, made by putting other elements into another crystal's structure, and relaxing or resizing it with learned potentials"}, "values": {"mean_charges_e": {"La": 1.61, "Cr": 0.91, "C": -1.11}, "charges_of_unlike_sites_e": {"Cr1": 1.28, "Cr2": 0.54, "C1": -1.05, "C2": -1.16}, "mean_basin_volumes_Å3": {"La": 21.1, "Cr": 12.4, "C": 12.4}}, "ground_state": {"method": "r²SCAN", "program": "our DFT code", "energy_above_hull_meV_per_atom": 0, "magnetic_order": "antiferromagnetic"}, "notes_on_the_results": {"notes": ["The remaining notes are on the crystal's structure and ground state.", "A non-collinear magnetic order, of which none was calculated, is likely to be lower.", "Calculated moments can open a gap as narrow as this crystal's in one that is really a metal, as r²SCAN's do in TaSe₂, though a real gap may also be wider."]}, "run_times": {"this_property": ["Our DFT code, r²SCAN single point with Bader charges (44 atoms, 144 k-points, spin-polarised): 3.0 min on 16 vCPUs (AMD EPYC)."]}}